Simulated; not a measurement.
{"formula": "La2Pt3Al5", "space_group": "Ibam", "property": "plasma frequency and Fermi velocity", "method": {"name": "r²SCAN", "program": "The DFT code and BoltzTraP2 26.3.1", "known_error": "In our tests on 28 metals, its plasma frequencies missed the measured ones by 13% in the median and were mostly too high, most of all in the magnets Fe and FeSn, at 1.7 and 2.6 times the measured."}, "notes": ["BoltzTraP2 interpolated the bands from 1840 irreducible k-points. The sums over the Fermi surface are at 300 K, without spin–orbit coupling. The plasma frequency is Drude's, unscreened. All electrons are taken to have one mean free path λ, which isn't calculated. Correlations that make electrons heavier are left out."], "values": {"plasma_frequency_eV": 2.37, "rms_fermi_velocity_1e5_m_per_s": 2.75, "resistivity_times_mean_free_path_1e-16_ohm_m2": 27.6, "lowest_plasma_frequency_eV": 1.93, "highest_plasma_frequency_eV": 2.77, "resistivity_times_mean_free_path_along_best_axis_1e-16_ohm_m2": 21.4, "resistivity_times_mean_free_path_along_worst_axis_1e-16_ohm_m2": 41.7}, "structure": {"cell": {"a": 10.597, "b": 12.6, "c": 5.88}, "sites": [["La", "8j", 0.2268, 0.3643, 0], ["Pt", "4a", 0, 0, 0.25], ["Pt", "8j", 0.1107, 0.6373, 0], ["Al", "4b", 0.5, 0, 0.25], ["Al", "8g", 0, 0.2231, 0.25], ["Al", "8j", 0.1542, 0.0998, 0]], "relaxed_in": "r²SCAN", "starting_structure": "a guess, made by putting other elements into another crystal's structure, and relaxing or resizing it with learned potentials"}, "ground_state": {"method": "r²SCAN", "program": "dft", "energy_above_hull_meV_per_atom": 13, "magnetic_order": "none"}, "notes_on_the_results": {"notes": ["The plasma frequency is 2.77 eV along c, 2.34 along b and 1.93 along a, with a root mean square of 2.37. On their own k-mesh, these sums have 0.56 states per eV and atom at the Fermi level.", "The resistivity times λ is 21.4 × 10⁻¹⁶ Ω m² along c, 26.3 along b and 41.7 along a, with a harmonic mean of 27.6."]}, "run_times": {"this_property": ["r²SCAN single point with band energies, 10 runs (20 atoms, 144 k-points): from 20 s (bands at 51 k-points) to 1.7 min (bands at 920 k-points) on 16 vCPUs (AMD EPYC), summing to 9.4 min.", "BoltzTraP2, band interpolation and Boltzmann transport, 5 runs (20 atoms, 8 bands): from 2 s (98 irreducible k-points) to 19 s (1,840 irreducible k-points) on 4 vCPUs (AMD EPYC), summing to 31 s.", "Together these used 2.5 vCPU-hours."]}}